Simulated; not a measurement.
{"material": "Pm-3m PrCd(100) on P6₃mc GaN(11-20)", "family": "metals on semiconductors and insulators", "design": {"substrate": "GaN", "film": "PrCd", "fit": 1}, "method": "One abrupt interface between two stoichiometric slabs in vacuum, at 0 K, with the film strained to the substrate. Indices are on the axes of each space group's standard setting. Each crystal was relaxed beforehand in r²SCAN+rVV10 in VASP. The learned potential PET-MAD ranked its faces and endings, and with D3 chose the arrangement, and but for magnetic metals and some other magnets set the film's thinning and inner displacements and each slab's far face, which DFT holds as they are. r²SCAN+rVV10 in our DFT code (PAW, 480 eV, dipole correction) relaxed up to 6 Å on each side of the interface, and the same atoms of each slab alone, for up to three pairs of endings. The values are those of the pair with the highest work of separation less the cost of its two cuts, which is the potential's less what the bare slabs gain in DFT. Band edges are those of the unstrained bulk crystals in HSE06, plus any spin–orbit shift from r²SCAN in VASP, lined up by the atoms' potentials in each slab's middle, and followed to the interface along any field there.", "check_against_measurements": {"summary": "The barriers were compared with published measurements on 249 pairs, whatever face was measured and with a pair's two barriers related by its measured gap, and were 0.45 eV off for electrons and 0.53 for holes (root mean square), with the largest misses on wide gaps. Their differences between two substrates under one metal beat predicting none, though for electrons only narrowly without the gaps of over 5 eV, but those between two metals on one substrate didn't: they were 0.44 eV off against 0.38, though 70% of those measured at 0.2 eV or more had the right sign. The works were compared with those of 62 pairs, mostly from liquid drops on ceramics or glass and then raised by 28% (the median by which the solid metals' calculated surface energies exceed their liquids' measured surface tensions), and were 0.76 J/m² too high on average, most of all on nitrides, SiC and diamond, and their differences were worse than predicting none (1.04 against 0.54 J/m²). The dipole is unchecked. Where two metals' barriers were calculated to differ by 0.65 eV or more, the measured difference was typically a third of that, so a ranking of metals is the calculation's, and may not hold in real contacts. The 25 electron barriers that were calculated at 0.6 eV or less, with 1.5 eV or more for holes, were 0.5 eV too low on average. About a fifth of the library was added after this comparison: most of its magnets, ordered alloys and semimetals, every crystal of over 24 atoms, and those with Pr, Nd or a noble gas. Eleven electron barriers with those metals, seven of them Cr's, were then 0.77 eV off, or 0.43 without Cr on BN, which was 2.2 eV too low. Three more were stopped unfinished.", "properties": {"electron barrier": {"bar": "missed, with an error in a change of substrate of 0.63 eV, against a bar of 0.40 and 1.31 for predicting no change", "least_change_taken_as_resolved": "0.65 eV"}, "hole barrier": {"bar": "missed, with an error in a change of substrate of 0.80 eV, against a bar of 0.40 and 1.71 for predicting no change", "least_change_taken_as_resolved": "0.8 eV"}}, "failed": {"a barrier's change between two metals on one substrate": "an error of 0.44 eV, against a bar of 0.40 and 0.38 for predicting no change", "work of separation": "an error in a change of 1.04 J/m², against a bar of 0.45 and 0.54 for predicting no change"}}, "known_limit": "Against measurements of liquid metals on crystals with a gap, this method's works of separation did worse than predicting no change. They are those of ideal, clean faces, and can be many times the measured ones, above all on diamond, SiC and nitrides.", "warnings": ["The 4f electrons of Pr are held in the core, as for a trivalent atom, by pslibrary's PAW files with an added f projector that was set by agreement with VASP.", "Nothing tests how far the two crystals would react in time, or whether this interface could be grown. Other faces, endings or oxygen contents can give very different values."], "substrate": {"formula": "GaN", "space_group": "P6_3mc", "lattice_lengths_A": [3.182, 3.182, 5.183], "face": "(11-20)", "cells_in_the_ending": 1, "outer_planes_before_relaxing": "Ga₂N₂, Ga₂N₂ at 1.6 Å", "on_the_relaxed_bare_face": "each element's outermost atom lies at a depth of 0.0 Å for N and 0.2 Å for Ga", "hse06_gap_eV": 3.2, "r2scan_rvv10_gap_without_spin_orbit_coupling_eV": 2.32, "spin_orbit_coupling_included": true, "bare_ionisation_energy_eV": 6.63, "bare_electron_affinity_eV": 3.43}, "film": {"formula": "PrCd", "space_group": "Pm-3m", "lattice_lengths_A": [3.85, 3.85, 3.85], "face": "(100)", "cells_in_the_ending": 1, "outer_planes_before_relaxing": "Pr, Cd at 1.9 Å", "on_the_relaxed_bare_face": "each element's outermost atom lies at a depth of 0.0 Å for Pr and 1.8 Å for Cd", "note": "The lattice lengths are the unstrained crystal's, and the bare levels the strained film's.", "bare_work_function_eV": 2.98}, "fit": "2 cells of PrCd(100) on 1 of GaN(11-20), with [01-1] along [0001], in 28.6 Å² and 60 atoms; the film is strained by +1.2% and −4.8% in the plane and +3.6% along its normal", "values": {"electron_barrier_eV": 1.34, "hole_barrier_eV": 1.86, "work_of_separation_J_per_m2": 3.04, "shortest_distance_across_A": 2.3, "interface_dipole_eV": -1.79}, "standard_errors": {}, "definitions": {"electron_barrier_eV": "The substrate's conduction edge less the Fermi level.", "hole_barrier_eV": "The Fermi level less the substrate's valence edge.", "work_of_separation_J_per_m2": "The energy to part the interface into two relaxed slabs, with the film still strained.", "shortest_distance_across_A": "The shortest distance between an atom of the substrate and one of the film.", "interface_dipole_eV": "How far joining raises the film's levels against the substrate's, from where a common vacuum level puts them."}, "search": ["the learned potential PET-MAD, with D3's dispersion, relaxed 32 placings of 2 pairs of endings, and has a work of separation of 3.06 J/m² for this one", "GaN ends, before relaxing and in one cell of its face, in Ga₂N₂, Ga₂N₂ at 1.6 Å", "PrCd ends, before relaxing and in one cell of its face, in Pr, Cd at 1.9 Å", "the potential has no spin, and was given La in place of Pr"], "other_endings": [], "bonding": "shortest distance across 2.30 Å (Pr–N, the film's atom first); contacts within 1.17 times their covalent radii and 0.7 Å of both atoms' shortest: Pr–N 7.0 per nm² at 2.30 Å", "structure": {"cell_A": [[5.183, 0.0, 0.0], [0.0, 5.512, 0.0], [0.0, 0.0, 43.2]], "symbols": "Ga Ga N N Ga Ga N N Ga Ga N N Ga Ga N N Ga Ga N N Ga Ga N N Ga Ga N N Ga Ga N N Ga Ga N N Ga Ga N N Ga Ga N N Ga Ga N N Cd Pr Cd Pr Cd Pr Cd Pr Cd Pr Cd Pr", "substrate_atoms": 48, "positions_from_the_learned_potential_A": [[5.06, 0.73, 6.93], [2.46, 4.78, 6.93], [3.25, 0.93, 6.7], [0.66, 4.57, 6.7], [5.18, 3.65, 8.25], [2.59, 1.86, 8.25], [3.23, 3.68, 8.29], [0.64, 1.84, 8.29], [5.18, 0.91, 9.91], [2.59, 4.6, 9.91], [3.22, 0.93, 9.88], [0.63, 4.58, 9.88], [5.18, 3.67, 11.47], [2.59, 1.84, 11.47], [3.23, 3.67, 11.47], [0.64, 1.84, 11.47], [5.18, 0.92, 13.07], [2.59, 4.59, 13.07], [3.23, 0.92, 13.07], [0.64, 4.59, 13.07], [5.18, 3.67, 14.66], [2.59, 1.84, 14.66], [3.23, 3.67, 14.66], [0.64, 1.84, 14.66], [5.18, 0.92, 16.25], [2.59, 4.59, 16.25], [3.23, 0.92, 16.25], [0.64, 4.59, 16.25], [5.18, 3.67, 17.84], [2.59, 1.84, 17.84], [3.23, 3.67, 17.84], [0.64, 1.84, 17.84], [5.18, 0.92, 19.42], [2.59, 4.59, 19.42], [3.23, 0.92, 19.43], [0.64, 4.6, 19.43], [5.18, 3.68, 21.01], [2.59, 1.84, 21.01], [3.23, 3.67, 21.0], [0.64, 1.85, 21.0], [0.0, 0.94, 22.58], [2.59, 4.58, 22.58], [3.24, 0.9, 22.61], [0.65, 4.62, 22.6], [0.03, 3.76, 24.22], [2.62, 1.76, 24.23], [3.24, 3.63, 24.13], [0.65, 1.88, 24.13], [2.76, 1.37, 36.5], [2.76, 4.12, 34.54], [2.76, 1.38, 32.49], [2.75, 4.19, 30.42], [2.76, 1.55, 28.39], [2.79, 4.22, 26.27], [0.17, 4.12, 36.5], [0.16, 1.36, 34.54], [0.16, 4.13, 32.49], [0.16, 1.31, 30.42], [0.16, 3.97, 28.39], [0.19, 1.29, 26.27]], "relaxed_positions_A": [[5.06, 0.73, 6.93], [2.46, 4.78, 6.93], [3.25, 0.93, 6.7], [0.66, 4.57, 6.7], [5.18, 3.65, 8.25], [2.59, 1.86, 8.25], [3.23, 3.68, 8.29], [0.64, 1.84, 8.29], [5.18, 0.91, 9.91], [2.59, 4.6, 9.91], [3.22, 0.93, 9.88], [0.63, 4.58, 9.88], [5.18, 3.67, 11.47], [2.59, 1.84, 11.47], [3.23, 3.67, 11.47], [0.64, 1.84, 11.47], [5.18, 0.92, 13.07], [2.59, 4.59, 13.07], [3.23, 0.92, 13.07], [0.64, 4.59, 13.07], [5.18, 3.67, 14.66], [2.59, 1.84, 14.66], [3.23, 3.67, 14.66], [0.64, 1.84, 14.66], [5.18, 0.92, 16.25], [2.59, 4.59, 16.25], [3.23, 0.92, 16.25], [0.64, 4.59, 16.25], [5.18, 3.67, 17.84], [2.59, 1.84, 17.84], [3.23, 3.67, 17.84], [0.64, 1.84, 17.84], [5.18, 0.92, 19.42], [2.59, 4.59, 19.42], [3.23, 0.92, 19.43], [0.64, 4.6, 19.43], [5.18, 3.68, 21.02], [2.59, 1.84, 21.02], [3.23, 3.67, 21.0], [0.64, 1.84, 21.0], [0.01, 0.94, 22.6], [2.6, 4.57, 22.6], [3.24, 0.89, 22.61], [0.65, 4.62, 22.61], [0.03, 3.76, 24.24], [2.62, 1.75, 24.24], [3.26, 3.62, 24.13], [0.67, 1.89, 24.13], [2.74, 1.37, 36.26], [2.74, 4.12, 34.31], [2.74, 1.38, 32.25], [2.74, 4.19, 30.29], [2.76, 1.54, 28.38], [2.8, 4.19, 26.31], [0.15, 4.12, 36.26], [0.15, 1.36, 34.31], [0.15, 4.13, 32.25], [0.15, 1.32, 30.29], [0.16, 3.97, 28.38], [0.21, 1.32, 26.31]], "largest_force_eV_per_A": 0.061}, "run_times": ["structure search with the learned potential PET-MAD and D3 (60 atoms): 157 s on 16 vCPUs (Intel Xeon).", "r²SCAN+rVV10 potentials and edges of a bulk crystal in our DFT code (4 atoms): 6 s on 16 vCPUs (Intel Xeon).", "HSE06 band edges of a bulk crystal in our DFT code (4 atoms): 9 s on 16 vCPUs (Intel Xeon).", "r²SCAN+rVV10 relaxation of a slab in our DFT code, 3 runs (12 to 60 atoms): 50 to 186 s each on 16 vCPUs (Intel Xeon).", "r²SCAN+rVV10 single point of a slab in our DFT code, 3 runs (12 to 60 atoms): 15 to 127 s each on 16 vCPUs (Intel Xeon)."]}